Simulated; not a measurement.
{"formula": "NaSr3OsO6", "space_group": "R-3c", "property": "orbital make-up of the electronic states", "method": {"name": "r²SCAN, with Löwdin's projections of the states", "program": "our DFT code", "known_error": "In our tests on 61 crystals, our DFT code and VASP agreed within 0.05 eV on a centre and 1 point on a share nine times in ten, but another choice of orbitals often changes a share by 10 to 60% of itself, and typically moves a centre by 0.1 eV, or by 0.3 for an early metal's d and 0.7 for a metal's p."}, "notes": ["Our DFT code projects the states on free atoms' orbitals, made orthogonal by Löwdin's method, and our own script averages over energy, so counts and shares are approximate.", "A shell's centre is the mean energy of the middle 80% of its filled states, over all its element's atoms, and its marks are the means around their 10% and 90% points. Its count includes its share of the bonds, so a formally empty shell has one too.", "What a shell has below the lowest energy that is counted, as in the 2s bands of N, O and F, is left out, so its count can be short.", "Energies are from the valence-band top, and states are counted down to −12 eV. A shell may have gaps between its marks, so its centre is a mean and needn't be a level. Weight in a distant band can pull a mark far out, and the centre too.", "The shares of the highest filled and the lowest empty state are means over any states that are degenerate with them. Those within 0.3 eV can differ, since a flatter band nearby can outweigh that state.", "The rest of the states lies in shells that aren't named, such as most elements' outer s, or in no orbital, as between the atoms. Most metals' empty p shells aren't projected on, so their neighbours' counts and shares take in part of that weight.", "The empty d shell of Sr is projected on for the shares, and not for the counts.", "The d shell of Sr is wide enough to take in part of the neighbours' states, so its weight in the filled states can be too high.", "These states are calculated without spin–orbit coupling, which would split Os 5d.", "The remaining notes are on the crystal's structure and ground state.", "With spin–orbit coupling a gap in r²SCAN is usually too narrow, so it needn't be nearer the real one than the gap without.", "The magnetic orders were compared without spin–orbit coupling, which is strong on Os, and can change which is lowest.", "r²SCAN can choose the wrong magnetic order, or give one to a crystal that really has none."], "caution": "The crystal's structure or ground state is in some doubt; see the notes after the results.", "values": {"filled_shells": {"Os 5d": {"electrons_per_atom": 5.3, "centre_eV": -4.22, "lower_mark_eV": -5.8, "upper_mark_eV": -0.1}, "O 2p": {"electrons_per_atom": 5.2, "centre_eV": -3.02, "lower_mark_eV": -5.4, "upper_mark_eV": -1.4}}, "shares_within_0.3_eV_of_the_valence_band_top_percent": {"Os 5d": 47, "O 2p": 45, "Sr 4d": 5, "the rest": 3}, "shares_within_0.3_eV_of_the_conduction_band_bottom_percent": {"Os 5d": 62, "O 2p": 28, "Sr 4d": 7, "the rest": 3}, "shares_of_the_highest_filled_state_percent": {"O 2p": 48, "Os 5d": 46, "Sr 4d": 3, "the rest": 4}, "shares_of_the_lowest_empty_state_percent": {"Os 5d": 59, "O 2p": 27, "Sr 4d": 11, "the rest": 3}}, "structure": {"cell": {"a": 9.663, "c": 11.538}, "sites": [["Na", "6a", 0, 0, 0.25], ["Sr", "18e", 0.3564, 0, 0.25], ["Os", "6b", 0, 0, 0], ["O", "36f", 0.023, 0.1776, 0.4003]], "relaxed_in": "r²SCAN", "starting_structure": "a guess, made by putting other elements into another crystal's structure, and relaxing or resizing it with learned potentials"}, "ground_state": {"method": "r²SCAN", "program": "our DFT code", "energy_above_hull_meV_per_atom": 0, "magnetic_order": "antiferromagnetic"}, "notes_on_the_results": {"notes": ["The remaining notes are on the crystal's structure and ground state.", "Without a U, the gap in r²SCAN of a compound with moments on an open d shell can be several times too narrow."]}, "run_times": {"this_property": ["Our DFT code, r²SCAN single point with density of states, 2 runs (22 atoms, 4×4×4 k-mesh, 8×8×8 k-mesh for the density of states, spin-polarised): 91 to 97 s each on 16 vCPUs (Intel Xeon).", "Of these, the runs added for the analysis of the shells (methods run: r²SCAN) used 24 vCPU-minutes.", "Of these, the runs added for the analysis of the band edges (methods run: r²SCAN) used 26 vCPU-minutes.", "A calculation may also rest on runs that weren't added for it."]}}